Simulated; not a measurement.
{"step": "Co(PF3)2* → Co(PF3)* + PF3*", "face": "CoSi₂(111)", "method": "r²SCAN+rVV10 single points in two plane-wave PAW programs, our DFT code and VASP 6.6.1 (at 600 eV, mostly on its GW or hard potentials, with real-space projectors and from a rough start in RPBE), on a saddle and the minima on its two sides, as rev-vdW-DF2 made them from a learned potential's path. They share the slab of 108 atoms, the k-mesh and the smearing. Both values are without spin, so that they can be compared. rev-vdW-DF2 found no moment at the saddle, though r²SCAN may have a lower, magnetic state. The minima needn't be the lowest states of the reactants and products, and a star marks what is adsorbed. This tests the programs, and says nothing of the functional's own error.", "bonded": {"before": "Co to 2 Co and 4 Si", "top": "Co to 3 Co and 4 Si; P to 1 Si", "after": "Co to 3 Co and 4 Si"}, "top_above_the_minimum_before_it_eV": {"our DFT code": 0.88, "VASP": 0.881, "difference": "0.001 eV, 0.1% of their mean size"}, "top_above_the_minimum_after_it_eV": {"our DFT code": 0.279, "VASP": 0.289, "difference": "0.010 eV, 3.5% of their mean size"}, "run_times": ["r²SCAN+rVV10 single point on a slab in our DFT code, with a search for lower electronic states, 3 runs (117 atoms): 142 to 381 s each on 16 vCPUs (AMD EPYC, Intel Xeon)."]}